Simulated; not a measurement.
{"film": "amorphous In–Ga–Zn oxide (In:Ga:Zn = 1:3:2)", "defect": "one added Cl", "method": "Plane-wave PAW DFT in our DFT code, at the one k-point (¼, ¼, ¼) and at the film's own fixed lattice. r²SCAN found the structures, with the middle of a smooth cutoff at 330 eV in the searches and then at 540 eV. HSE06, DD-PBE0 and HISS are single points at those structures, at 510 eV. DD-PBE0 has 1/ε∞ = 0.294 of exact exchange, by the film's calculated ε∞, and HISS is a double range-separated hybrid. An even number of electrons was relaxed without spin, and then tested for a lower magnetic state in r²SCAN, but not in the hybrids. \"HSE06, relaxed\" is no single point, but has each structure converged again in HSE06. At each charge DFT relaxed starting structures about the site. Where a first round of those gave a form of the wanted sort, with an even number of electrons, a learned potential proposed more. The lowest form of that sort was taken, which needn't be the lowest in the cell. Where hops were searched, it then settled, step by step, into any lower minimum that it reaches with its charge kept, either over less than 0.2 eV or, if that minimum is no hop away, by a way no higher than its lowest hop. The film wasn't annealed about it. Only the ion Cl⁻ was searched, between the film's atoms or in the place of an O that it pushes out. The first starts lay within about 3.5 Å of the chosen O, and were followed wherever they relaxed to. A hop moves the defect by over 1.5 Å, or changes which anions are bonded to each other. It keeps its charge all the way, and in r²SCAN has a barrier back of at least 0.15 eV. Ways on which the charge leaves for a band weren't aimed at, and don't count. A move of under 2.5 Å counts only if the ion both loses a metal and gains one. Changing places with an O was hardly searched. A hop may only cross the void that it's in, and leaving that can take several times as much, so the lowest doesn't show how mobile it is. A hop's barrier is r²SCAN's highest saddle over the start, with no zero-point energy or correction for images. Where it has several, those within 0.1 eV of that one were tested too, and some lower ones, as where its prefactor is large. Its rate adds the waiting time over any of them that lengthens the wait by a quarter or more in some method. An untested one may still be the slowest. A rate is along that one way, and counts no time in any minimum but the start. A hop's end may fall further. A single hop may be undone, so these aren't the activation energies of diffusion. Rates are from harmonic transition-state theory with quantum modes and no thermal expansion, times Skodje and Truhlar's tunnelling factor for a parabolic barrier. A prefactor is one saddle's rate divided by exp(−barrier/kT), so it includes the zero-point energy, which the barrier leaves out. Every method's rate has r²SCAN's prefactor, in which any other mode within 15 cm⁻¹ of zero counts as 15. A hop is a site's lowest of its sort in r²SCAN, even where the defect would sooner ionise. A site has no value where none of that sort was converged, and may have none where its search suggests a lower one, so those that have one needn't be typical. Nor has it one in a method in which the hop is shallow, with a filled level at its start or a counted saddle over the conduction edge or within 0.3 eV of it. Of a site's hops that end with the same sort of bonds among anions, only the lowest counts, and none does where a lower way was left unjoined. Two sites that lead to one form and hop count once. Each quantity is over the sites that have it in all the methods shown, if there are at least four, and a method that lacks over a fifth of its sites isn't shown. Any groups are by the metals about the defect's anion at the start.", "film's_making": "The film is modelled by 8 cubic, periodic and stoichiometric cells of 168 atoms, with no surface and no hydrogen of their own. A learned potential cooled each from a melt, at 10 K/ps from 1,900 to 700 K, at no pressure. r²SCAN relaxed the cells to zero pressure, though a cube keeps a shear stress of about 1 GPa, and aged them: it put a vacancy (neutral, and +2) or a proton at each O, or a hydride beside each metal atom, relaxed, undid that and relaxed again, and kept any form that was over 0.04 eV lower with no O–O or metal–metal bond. A wider search can still find lower ones. A sputtered or ALD film isn't made so, and its structure may differ.", "known_errors": {"hops": "At 14 sites of seven such defects in two compositions, r²SCAN's search was repeated with about twice the starts and paths. Two, of F and Cl in an O's place, found lower starts and hadn't ended. Of the others' 14 lowest barriers, eight stayed within 0.05 eV, and six fell, by 3 to 23%, so a lower hop is often missed. Converged again in cells four times as large, in r²SCAN at the lower cutoff, 13 barriers moved by 0.06 eV (root mean square; 4% of their mean), and one of them by about 20%. Another, which moves 26 atoms, didn't converge there. At the same structures, 94 r²SCAN barriers, none of them O₂'s, differed in VASP by 0.05 eV (root mean square; 4% of their mean), and the oxide ion's by 9%. Against the RPA at the same structures, 131 barriers of F, Cl, N₂ and the oxide ion differed by 8% in r²SCAN, 4% in HSE06, 5% in DD-PBE0 and 14% in HISS (root mean squares, over their mean of 1.3 eV). These defects' prefactors weren't tested, and nor was the harmonic approximation."}, "lab_check": {"hops": "We know of no measured barrier or rate that is surely this defect's, so these values are unchecked."}, "density_g/cm³": 5.48, "sites": "8 in 8 cells, each an O that was chosen at random, apart from its cell's others", "sites_at_which_a_hop_was_found,_by_charge": {"−1": 8}, "the barrier of the lowest hop found at charge −1 (Cl moves to another place), in eV": {"sites": 8, "mean": {"r²SCAN": 1.33, "HSE06": 1.34, "DD-PBE0": 1.35, "HISS": 1.38, "HSE06, relaxed": 1.34}, "standard_deviation": {"r²SCAN": 0.72, "HSE06": 0.7, "DD-PBE0": 0.7, "HISS": 0.71, "HSE06, relaxed": 0.7}, "least": {"r²SCAN": 0.27, "HSE06": 0.24, "DD-PBE0": 0.25, "HISS": 0.25, "HSE06, relaxed": 0.23}, "most": {"r²SCAN": 2.0, "HSE06": 2.05, "DD-PBE0": 2.06, "HISS": 2.2, "HSE06, relaxed": 2.0}}, "log10 of the rate per second of the lowest hop found at charge −1 (Cl moves to another place), at 100 °C": {"sites": 8, "mean": {"r²SCAN": -5.1, "HSE06": -5.3, "DD-PBE0": -5.5, "HISS": -5.9, "HSE06, relaxed": -5.3}, "standard_deviation": {"r²SCAN": 9.6, "HSE06": 9.3, "DD-PBE0": 9.2, "HISS": 9.3, "HSE06, relaxed": 9.2}}, "log10 of the rate per second of the lowest hop found at charge −1 (Cl moves to another place), at 250 °C": {"sites": 8, "mean": {"r²SCAN": 0.0, "HSE06": -0.1, "DD-PBE0": -0.2, "HISS": -0.5, "HSE06, relaxed": -0.1}, "standard_deviation": {"r²SCAN": 6.8, "HSE06": 6.6, "DD-PBE0": 6.5, "HISS": 6.5, "HSE06, relaxed": 6.5}}, "log10 of the rate per second of the lowest hop found at charge −1 (Cl moves to another place), at 400 °C": {"sites": 8, "mean": {"r²SCAN": 2.9, "HSE06": 2.8, "DD-PBE0": 2.7, "HISS": 2.5, "HSE06, relaxed": 2.8}, "standard_deviation": {"r²SCAN": 5.3, "HSE06": 5.1, "DD-PBE0": 5.0, "HISS": 5.0, "HSE06, relaxed": 5.0}}}